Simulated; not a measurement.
{"formula": "LaYMg2Ni8", "space_group": "R3m", "property": "orbital make-up of the electronic states", "method": {"name": "r²SCAN, with Löwdin's projections of the states", "program": "our DFT code", "known_error": "In our tests on 61 crystals, our DFT code and VASP agreed within 0.05 eV on a centre and 1 point on a share nine times in ten, but another choice of orbitals often changes a share by 10 to 60% of itself, and typically moves a centre by 0.1 eV, or by 0.3 for an early metal's d and 0.7 for a metal's p."}, "notes": ["Our DFT code projects the states on free atoms' orbitals, made orthogonal by Löwdin's method, and our own script averages over energy, so counts and shares are approximate.", "A shell's centre is the mean energy of the middle 80% of its filled states, over all its element's atoms, and its marks are the means around their 10% and 90% points. Its count includes its share of the bonds, so a formally empty shell has one too.", "Energies are from the Fermi level, and states are counted down to −12 eV, or −17 for La 5d and Y 4d. A shell may have gaps between its marks, so its centre is a mean and needn't be a level. Weight in a distant band can pull a mark far out, and the centre too.", "Densities of states are of both spins, and are converged to about 5%, except beside narrow peaks and in dips. Those at the Fermi level are averaged over about 0.1 eV, so beside a steep edge they take in its tail.", "The rest of the states lies in shells that aren't named, such as most elements' outer s, or in no orbital, as between the atoms. Most metals' empty p shells aren't projected on, so their neighbours' counts and shares take in part of that weight.", "The d shells of La and Y are wide enough to take in part of the neighbours' states, so their weight in the filled states and at the Fermi level can be too high.", "The f shell of La is empty in the free atom, so its count is mixed in from other states, and its weight in the filled states and at the Fermi level depends much on the projection."], "caution": "The crystal's structure or ground state is in some doubt; see the notes after the results.", "values": {"filled_shells": {"La 5d": {"electrons_per_atom": 3.1, "centre_eV": -2.65, "lower_mark_eV": -4.5, "upper_mark_eV": -0.7}, "La 4f": {"electrons_per_atom": 0.3, "centre_eV": -1.7, "lower_mark_eV": -3.1, "upper_mark_eV": -0.4}, "Y 4d": {"electrons_per_atom": 2.7, "centre_eV": -2.52, "lower_mark_eV": -4.5, "upper_mark_eV": -0.6}, "Ni 3d": {"electrons_per_atom": 8.9, "centre_eV": -1.73, "lower_mark_eV": -3.1, "upper_mark_eV": -0.6}}, "states_at_the_fermi_level_per_eV_per_atom": 0.58, "mean_states_per_eV_per_atom_in_ranges_from_the_fermi_level": {"−1.5 to 0 eV": 1.89, "−0.3 to 0 eV": 1.06, "0 to 0.3 eV": 0.46, "0 to 1.5 eV": 0.51}, "shares_at_the_fermi_level_percent": {"Ni 3d": 76, "Y 4d": 4, "La 5d": 3, "La 4f": 1, "the rest": 16}, "states_at_the_fermi_level_per_eV_per_atom_of_its_element": {"La 5d": 0.23, "La 4f": 0.063, "Y 4d": 0.26, "Ni 3d": 0.66}}, "structure": {"cell": {"a": 4.954, "c": 24.318}, "sites": [["La", "3a", 0, 0, 0], ["Y", "3a", 0, 0, 0.4992], ["Mg", "3a", 0, 0, 0.1266], ["Mg", "3a", 0, 0, 0.622], ["Ni", "3a", 0, 0, 0.311], ["Ni", "3a", 0, 0, 0.8116], ["Ni", "9b", 0.168, 0.832, 0.3973], ["Ni", "9b", 0.1698, 0.8302, 0.8943]], "relaxed_in": "r²SCAN", "starting_structure": "a guess, made by putting other elements into another crystal's structure, and relaxing or resizing it with learned potentials"}, "ground_state": {"method": "r²SCAN", "program": "our DFT code", "energy_above_hull_meV_per_atom": 0, "magnetic_order": "ferromagnetic", "kind_of_order_is_decided_in_this_method": false}, "notes_on_the_results": {"notes": ["Within 1.5 eV of the Fermi level the density of states, per eV and atom and averaged over about 0.1 eV, is highest (3.08) at −1.00 eV. It stays above half of that from −2.73 to −0.68 eV, which reaches beyond those 1.5 eV. Within 1.5 eV of the Fermi level it is lowest (0.41) at +0.45 eV.", "The remaining notes are on the crystal's structure and ground state.", "The magnetic order is undecided, since the lowest states are too close to rank with confidence. DFT often gives a metal weak moments that the real one lacks, so this one's may not be real."]}, "run_times": {"this_property": ["Our DFT code, r²SCAN single point with density of states (12 atoms, 9×9×9 k-mesh, 16×16×16 k-mesh for the density of states, spin-polarised): 3.5 min on 16 vCPUs (AMD EPYC)."]}}